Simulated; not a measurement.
{"series": "Thermal ALD from Co2(CO)8 and SiH3CH3", "what_changes": "the film or its face", "about": "These values are gathered from the members' own records, and the series may have further members that aren't given here. A pair of members is compared in the methods that have both. The methods disagree on it if two put it in opposite orders, each by more than any stated margin, and it's otherwise too close to tell if one is within that margin. Signs are counted likewise. A percentage is null where the mean size is within the margin. Agreement between methods doesn't show that they're right.", "quantities": [{"quantity": "the lowest temperature at which the precursor by itself goes on depositing its metal, or a carbide, nitride, oxide or phosphide of it, in K", "methods_and_checks": ["Our own mean-field simulations of thermal ALD on one face of the film, every 25 °C from 50 to 650 °C, with rate constants from plane-wave DFT: rev-vdW-DF2's structures and vibrations, and each functional's single points. Doses are 10 Pa of the precursor for 2 s and 100 Pa of each co-reactant for 10 s. optB88-vdW is close kin to rev-vdW-DF2, and RPBE has no dispersion, which can give a molecule a false barrier to landing. The model has only the film's own surface and buries free carbon only where a quantity says so, so it can miss the decomposition that ends a real window. It assumes that by-products never return, so that an uphill cycle can run, that a dose of Si or B limits itself, and that just one layer of a compound film can react in a cycle, and mixes freely. It also assumes that H and a co-reactant's own species don't crowd the precursor's, though in DFT's layers they do. Many windows rest on that, so a note gives rev-vdW-DF2's value with shared crowding where it differs. Each cycle has its own list of steps, whose choice can change a carbon-bearing precursor's growth hundreds of times, and decide whether there is any. A full layer can jam, since a step's products need their whole size in it, which can give a false lack of growth. Growth can be very sensitive to those sizes: making one residue 7% smaller cut one cycle's a hundredfold, and giving fragments that differ only in H their own sizes, in place of one, moved some onsets by over 200 K, in several functionals alike. Growth counts as the film's where it's near its composition, the precursor doesn't go on depositing with its residues, and no one foreign solid stays favoured, with over one atom a nm² of its foreign elements on the face, through all the doses (in unlimited growth, the precursor's) of the last cycle, or of most of the last ones where they swing. One usually is after some dose, so a real film may be impure. Growth doesn't count as self-limited where a longer dose of the precursor, or of a co-reactant with Al or Zn, was found to raise the deposit steeply, to several layers. All four functionals put every checked deposition from a halide, a carbonyl or RuO4 too far uphill, by about half of its enthalpy's mean size, so a lack of growth, or etching, may be false even where they agree. This model missed our pass mark against published processes (70% of each outcome right, and temperatures within 50 K, better than guessing their median and 75% in order). So did an earlier version, whose cases guided its changes. It ran at its own doses, on flat faces, and is fitted to no case, but wasn't built blind to any. Growth counted, self-limited or not, at any temperature that the paper tried, unless one foreign solid stayed favoured. The figures are rev-vdW-DF2's. Its new cases are too few for a pass. Of 6 processes that grew the metal, it grew it in 3, but all of those are just old cases with one more dose. In 6 that grew an oxide or a nitride, it grew no metal, but nothing else either. For 7 precursors, its temperatures of decomposition were a mean 219 K from the published ones (42% of the absolute temperature; +162 K with its sign), or 120 K (23%; +40 K) if their carbon can become graphite, against 85 K for guessing their median. Many of the published ones are only upper bounds, and one is disputed. On the old cases, which are no test of the changes, it grew the metal in 19 of the 24 that did (RPBE in 4, and rev-vdW-DF2 in 2 if every adsorbate crowds every other), and wrongly in 3 of the 11 that didn't. It was off by 78 K (16%; +58 K) in 18 lowest reported temperatures of growth, against 47 K for guessing, and by 267 K (50%; +255 K) in 8 of decomposition, or 126 K (24%; +37 K) with graphite, against 86 K. Temperatures outside 50 to 650 °C count as those ends, and without graphite 9 of the 15 precursors didn't decompose below 650 °C. Most of the processes that grew the metal burn the ligands of Ru, Rh or Ir, and none confirms the model's growth from a chloride, or of a silicide or an aluminide. The model also missed our pass mark on published processes for Co, Cu, Ni, Pt, W and four nitrides, with no silicide or aluminide among them. They were listed beforehand, but the model was then changed after runs on closely related cycles, and a few weren't calculated. In rev-vdW-DF2 it grew the metal in 13 of 15 that did (7 if every adsorbate crowds every other, and 4 in RPBE), though two of those were only a Cu precursor's own decomposition. The count stayed at 13 until more of nitrogen's steps were added, which made it 14, but that came after these results had been seen, so the gain is no test. It grew the metal in just 2 of 12 more that had been set aside as poorer tests. It grew a conducting nitride in 2 of 10 that did, and only from 450 °C. Of 28 that gave an oxide, another nitride or nothing, it wrongly grew the conductor in 11 (4 with that crowding), and nothing in 14. With O₂ or O₃ as the only co-reactant, all 12 processes of Co, Cu, Ni and W really gave oxides, but it gave the metal in 7. It was off by a mean 122 K (23% of the absolute temperature; +89 K with its sign) in 11 lowest reported temperatures of growth, most of all on the nitrides, against 79 K for guessing their median. In 11 temperatures of decomposition, many only bounds and none on Cu or Ni, it was off by 264 K (51%; +264 K), or 135 K (26%; +84 K) with graphite, against 66 K. Those figures count as 650 °C the 2 that didn't grow below that, and the 7 that didn't decompose (1 with graphite)."], "members": [{"member": "CoSi(100)", "note": "Perhaps lower in RPBE. Any metal from the precursor by itself grows at this compound face's rates, though it would soon cover the face, so such growth may be false. The precursor's carbon has no sink in the model's main runs, so any that stays shuts the face, and limits the growth by assumption. A lack of deposition by the precursor alone, or a window's upper end, is therefore no sign that it's stable. In the other limit, if its carbon can also become graphite with no barrier, which may be too easy, the precursor alone first goes on depositing at 125 °C in rev-vdW-DF2. Only bare C atoms and chains become graphite, so any other fragments can jam the face, and delay that by over 100 K.", "rev-vdW-DF2": 398.0, "r²SCAN+rVV10": 398.0, "optB88-vdW": 398.0, "RPBE": 323.0}, {"member": "CoSi₂(110)", "note": "With shared crowding, 473 K. Any metal from the precursor by itself grows at this compound face's rates, though it would soon cover the face, so such growth may be false. The precursor's carbon has no sink in the model's main runs, so any that stays shuts the face, and limits the growth by assumption. A lack of deposition by the precursor alone, or a window's upper end, is therefore no sign that it's stable. In the other limit, if its carbon can also become graphite with no barrier, which may be too easy, the precursor alone first goes on depositing at 225 °C in rev-vdW-DF2. Only bare C atoms and chains become graphite, so any other fragments can jam the face, and delay that by over 100 K.", "rev-vdW-DF2": 498.0, "r²SCAN+rVV10": 448.0, "optB88-vdW": 448.0, "RPBE": 648.0}, {"member": "CoSi₂(111)", "note": "Any metal from the precursor by itself grows at this compound face's rates, though it would soon cover the face, so such growth may be false. The precursor's carbon has no sink in the model's main runs, so any that stays shuts the face, and limits the growth by assumption. A lack of deposition by the precursor alone, or a window's upper end, is therefore no sign that it's stable. In the other limit, if its carbon can also become graphite with no barrier, which may be too easy, the precursor alone first goes on depositing at 275 °C in rev-vdW-DF2. Only bare C atoms and chains become graphite, so any other fragments can jam the face, and delay that by over 100 K.", "rev-vdW-DF2": 548.0, "r²SCAN+rVV10": 473.0, "optB88-vdW": 548.0, "RPBE": 548.0}], "agreement": {"margin": 25.0, "all methods but RPBE": {"on_each_member's_sign": {"agree": 3, "disagree": 0}, "on_each_pair's_order": {"agree": 2, "disagree": 0, "too_close_to_tell": 1}}, "all methods": {"on_each_member's_sign": {"agree": 3, "disagree": 0}, "on_each_pair's_order": {"agree": 2, "disagree": 1}}, "r²SCAN+rVV10 against rev-vdW-DF2": {"on_each_member's_sign": {"agree": 3, "disagree": 0}, "on_each_pair's_order": {"agree": 2, "disagree": 0, "too_close_to_tell": 1}, "mean_difference": -41.7, "mean_absolute_difference_as_percent_of_the_mean_size": 8.7, "mean_absolute_difference_in_changes_between_members_as_percent_of_their_mean_size": 50.0}, "optB88-vdW against rev-vdW-DF2": {"on_each_member's_sign": {"agree": 3, "disagree": 0}, "on_each_pair's_order": {"agree": 3, "disagree": 0}, "mean_difference": -16.7, "mean_absolute_difference_as_percent_of_the_mean_size": 3.5, "mean_absolute_difference_in_changes_between_members_as_percent_of_their_mean_size": 33.3}, "RPBE against rev-vdW-DF2": {"on_each_member's_sign": {"agree": 3, "disagree": 0}, "on_each_pair's_order": {"agree": 2, "disagree": 1}, "mean_difference": 25.0, "mean_absolute_difference_as_percent_of_the_mean_size": 15.6, "mean_absolute_difference_in_changes_between_members_as_percent_of_their_mean_size": 150.0}}}, {"quantity": "the lowest temperature at which the precursor by itself goes on depositing if its carbon can also become graphite with no barrier, in K", "methods_and_checks": ["Our own mean-field simulations of thermal ALD on one face of the film, every 25 °C from 50 to 650 °C, with rate constants from plane-wave DFT: rev-vdW-DF2's structures and vibrations, and each functional's single points. Doses are 10 Pa of the precursor for 2 s and 100 Pa of each co-reactant for 10 s. optB88-vdW is close kin to rev-vdW-DF2, and RPBE has no dispersion, which can give a molecule a false barrier to landing. The model has only the film's own surface and buries free carbon only where a quantity says so, so it can miss the decomposition that ends a real window. It assumes that by-products never return, so that an uphill cycle can run, that a dose of Si or B limits itself, and that just one layer of a compound film can react in a cycle, and mixes freely. It also assumes that H and a co-reactant's own species don't crowd the precursor's, though in DFT's layers they do. Many windows rest on that, so a note gives rev-vdW-DF2's value with shared crowding where it differs. Each cycle has its own list of steps, whose choice can change a carbon-bearing precursor's growth hundreds of times, and decide whether there is any. A full layer can jam, since a step's products need their whole size in it, which can give a false lack of growth. Growth can be very sensitive to those sizes: making one residue 7% smaller cut one cycle's a hundredfold, and giving fragments that differ only in H their own sizes, in place of one, moved some onsets by over 200 K, in several functionals alike. Growth counts as the film's where it's near its composition, the precursor doesn't go on depositing with its residues, and no one foreign solid stays favoured, with over one atom a nm² of its foreign elements on the face, through all the doses (in unlimited growth, the precursor's) of the last cycle, or of most of the last ones where they swing. One usually is after some dose, so a real film may be impure. Growth doesn't count as self-limited where a longer dose of the precursor, or of a co-reactant with Al or Zn, was found to raise the deposit steeply, to several layers. All four functionals put every checked deposition from a halide, a carbonyl or RuO4 too far uphill, by about half of its enthalpy's mean size, so a lack of growth, or etching, may be false even where they agree. This model missed our pass mark against published processes (70% of each outcome right, and temperatures within 50 K, better than guessing their median and 75% in order). So did an earlier version, whose cases guided its changes. It ran at its own doses, on flat faces, and is fitted to no case, but wasn't built blind to any. Growth counted, self-limited or not, at any temperature that the paper tried, unless one foreign solid stayed favoured. The figures are rev-vdW-DF2's. Its new cases are too few for a pass. Of 6 processes that grew the metal, it grew it in 3, but all of those are just old cases with one more dose. In 6 that grew an oxide or a nitride, it grew no metal, but nothing else either. For 7 precursors, its temperatures of decomposition were a mean 219 K from the published ones (42% of the absolute temperature; +162 K with its sign), or 120 K (23%; +40 K) if their carbon can become graphite, against 85 K for guessing their median. Many of the published ones are only upper bounds, and one is disputed. On the old cases, which are no test of the changes, it grew the metal in 19 of the 24 that did (RPBE in 4, and rev-vdW-DF2 in 2 if every adsorbate crowds every other), and wrongly in 3 of the 11 that didn't. It was off by 78 K (16%; +58 K) in 18 lowest reported temperatures of growth, against 47 K for guessing, and by 267 K (50%; +255 K) in 8 of decomposition, or 126 K (24%; +37 K) with graphite, against 86 K. Temperatures outside 50 to 650 °C count as those ends, and without graphite 9 of the 15 precursors didn't decompose below 650 °C. Most of the processes that grew the metal burn the ligands of Ru, Rh or Ir, and none confirms the model's growth from a chloride, or of a silicide or an aluminide. The model also missed our pass mark on published processes for Co, Cu, Ni, Pt, W and four nitrides, with no silicide or aluminide among them. They were listed beforehand, but the model was then changed after runs on closely related cycles, and a few weren't calculated. In rev-vdW-DF2 it grew the metal in 13 of 15 that did (7 if every adsorbate crowds every other, and 4 in RPBE), though two of those were only a Cu precursor's own decomposition. The count stayed at 13 until more of nitrogen's steps were added, which made it 14, but that came after these results had been seen, so the gain is no test. It grew the metal in just 2 of 12 more that had been set aside as poorer tests. It grew a conducting nitride in 2 of 10 that did, and only from 450 °C. Of 28 that gave an oxide, another nitride or nothing, it wrongly grew the conductor in 11 (4 with that crowding), and nothing in 14. With O₂ or O₃ as the only co-reactant, all 12 processes of Co, Cu, Ni and W really gave oxides, but it gave the metal in 7. It was off by a mean 122 K (23% of the absolute temperature; +89 K with its sign) in 11 lowest reported temperatures of growth, most of all on the nitrides, against 79 K for guessing their median. In 11 temperatures of decomposition, many only bounds and none on Cu or Ni, it was off by 264 K (51%; +264 K), or 135 K (26%; +84 K) with graphite, against 66 K. Those figures count as 650 °C the 2 that didn't grow below that, and the 7 that didn't decompose (1 with graphite)."], "members": [{"member": "CoSi(100)", "note": "Perhaps lower in RPBE. Any metal from the precursor by itself grows at this compound face's rates, though it would soon cover the face, so such growth may be false. The precursor's carbon has no sink in the model's main runs, so any that stays shuts the face, and limits the growth by assumption. A lack of deposition by the precursor alone, or a window's upper end, is therefore no sign that it's stable. In the other limit, if its carbon can also become graphite with no barrier, which may be too easy, the precursor alone first goes on depositing at 125 °C in rev-vdW-DF2. Only bare C atoms and chains become graphite, so any other fragments can jam the face, and delay that by over 100 K.", "rev-vdW-DF2": 398.0, "r²SCAN+rVV10": 398.0, "optB88-vdW": 398.0, "RPBE": 323.0}, {"member": "CoSi₂(110)", "note": "With shared crowding, 473 K. Any metal from the precursor by itself grows at this compound face's rates, though it would soon cover the face, so such growth may be false. The precursor's carbon has no sink in the model's main runs, so any that stays shuts the face, and limits the growth by assumption. A lack of deposition by the precursor alone, or a window's upper end, is therefore no sign that it's stable. In the other limit, if its carbon can also become graphite with no barrier, which may be too easy, the precursor alone first goes on depositing at 225 °C in rev-vdW-DF2. Only bare C atoms and chains become graphite, so any other fragments can jam the face, and delay that by over 100 K.", "rev-vdW-DF2": 498.0, "r²SCAN+rVV10": 448.0, "optB88-vdW": 448.0, "RPBE": 648.0}, {"member": "CoSi₂(111)", "note": "Any metal from the precursor by itself grows at this compound face's rates, though it would soon cover the face, so such growth may be false. The precursor's carbon has no sink in the model's main runs, so any that stays shuts the face, and limits the growth by assumption. A lack of deposition by the precursor alone, or a window's upper end, is therefore no sign that it's stable. In the other limit, if its carbon can also become graphite with no barrier, which may be too easy, the precursor alone first goes on depositing at 275 °C in rev-vdW-DF2. Only bare C atoms and chains become graphite, so any other fragments can jam the face, and delay that by over 100 K.", "rev-vdW-DF2": 548.0, "r²SCAN+rVV10": 473.0, "optB88-vdW": 548.0, "RPBE": 548.0}], "agreement": {"margin": 25.0, "all methods but RPBE": {"on_each_member's_sign": {"agree": 3, "disagree": 0}, "on_each_pair's_order": {"agree": 2, "disagree": 0, "too_close_to_tell": 1}}, "all methods": {"on_each_member's_sign": {"agree": 3, "disagree": 0}, "on_each_pair's_order": {"agree": 2, "disagree": 1}}, "r²SCAN+rVV10 against rev-vdW-DF2": {"on_each_member's_sign": {"agree": 3, "disagree": 0}, "on_each_pair's_order": {"agree": 2, "disagree": 0, "too_close_to_tell": 1}, "mean_difference": -41.7, "mean_absolute_difference_as_percent_of_the_mean_size": 8.7, "mean_absolute_difference_in_changes_between_members_as_percent_of_their_mean_size": 50.0}, "optB88-vdW against rev-vdW-DF2": {"on_each_member's_sign": {"agree": 3, "disagree": 0}, "on_each_pair's_order": {"agree": 3, "disagree": 0}, "mean_difference": -16.7, "mean_absolute_difference_as_percent_of_the_mean_size": 3.5, "mean_absolute_difference_in_changes_between_members_as_percent_of_their_mean_size": 33.3}, "RPBE against rev-vdW-DF2": {"on_each_member's_sign": {"agree": 3, "disagree": 0}, "on_each_pair's_order": {"agree": 2, "disagree": 1}, "mean_difference": 25.0, "mean_absolute_difference_as_percent_of_the_mean_size": 15.6, "mean_absolute_difference_in_changes_between_members_as_percent_of_their_mean_size": 150.0}}}, {"quantity": "the width of the film's window of self-limited growth up to 400 °C, in K (25 for each temperature in it)", "methods_and_checks": ["Our own mean-field simulations of thermal ALD on one face of the film, every 25 °C from 50 to 650 °C, with rate constants from plane-wave DFT: rev-vdW-DF2's structures and vibrations, and each functional's single points. Doses are 10 Pa of the precursor for 2 s and 100 Pa of each co-reactant for 10 s. optB88-vdW is close kin to rev-vdW-DF2, and RPBE has no dispersion, which can give a molecule a false barrier to landing. The model has only the film's own surface and buries free carbon only where a quantity says so, so it can miss the decomposition that ends a real window. It assumes that by-products never return, so that an uphill cycle can run, that a dose of Si or B limits itself, and that just one layer of a compound film can react in a cycle, and mixes freely. It also assumes that H and a co-reactant's own species don't crowd the precursor's, though in DFT's layers they do. Many windows rest on that, so a note gives rev-vdW-DF2's value with shared crowding where it differs. Each cycle has its own list of steps, whose choice can change a carbon-bearing precursor's growth hundreds of times, and decide whether there is any. A full layer can jam, since a step's products need their whole size in it, which can give a false lack of growth. Growth can be very sensitive to those sizes: making one residue 7% smaller cut one cycle's a hundredfold, and giving fragments that differ only in H their own sizes, in place of one, moved some onsets by over 200 K, in several functionals alike. Growth counts as the film's where it's near its composition, the precursor doesn't go on depositing with its residues, and no one foreign solid stays favoured, with over one atom a nm² of its foreign elements on the face, through all the doses (in unlimited growth, the precursor's) of the last cycle, or of most of the last ones where they swing. One usually is after some dose, so a real film may be impure. Growth doesn't count as self-limited where a longer dose of the precursor, or of a co-reactant with Al or Zn, was found to raise the deposit steeply, to several layers. All four functionals put every checked deposition from a halide, a carbonyl or RuO4 too far uphill, by about half of its enthalpy's mean size, so a lack of growth, or etching, may be false even where they agree. This model missed our pass mark against published processes (70% of each outcome right, and temperatures within 50 K, better than guessing their median and 75% in order). So did an earlier version, whose cases guided its changes. It ran at its own doses, on flat faces, and is fitted to no case, but wasn't built blind to any. Growth counted, self-limited or not, at any temperature that the paper tried, unless one foreign solid stayed favoured. The figures are rev-vdW-DF2's. Its new cases are too few for a pass. Of 6 processes that grew the metal, it grew it in 3, but all of those are just old cases with one more dose. In 6 that grew an oxide or a nitride, it grew no metal, but nothing else either. For 7 precursors, its temperatures of decomposition were a mean 219 K from the published ones (42% of the absolute temperature; +162 K with its sign), or 120 K (23%; +40 K) if their carbon can become graphite, against 85 K for guessing their median. Many of the published ones are only upper bounds, and one is disputed. On the old cases, which are no test of the changes, it grew the metal in 19 of the 24 that did (RPBE in 4, and rev-vdW-DF2 in 2 if every adsorbate crowds every other), and wrongly in 3 of the 11 that didn't. It was off by 78 K (16%; +58 K) in 18 lowest reported temperatures of growth, against 47 K for guessing, and by 267 K (50%; +255 K) in 8 of decomposition, or 126 K (24%; +37 K) with graphite, against 86 K. Temperatures outside 50 to 650 °C count as those ends, and without graphite 9 of the 15 precursors didn't decompose below 650 °C. Most of the processes that grew the metal burn the ligands of Ru, Rh or Ir, and none confirms the model's growth from a chloride, or of a silicide or an aluminide. The model also missed our pass mark on published processes for Co, Cu, Ni, Pt, W and four nitrides, with no silicide or aluminide among them. They were listed beforehand, but the model was then changed after runs on closely related cycles, and a few weren't calculated. In rev-vdW-DF2 it grew the metal in 13 of 15 that did (7 if every adsorbate crowds every other, and 4 in RPBE), though two of those were only a Cu precursor's own decomposition. The count stayed at 13 until more of nitrogen's steps were added, which made it 14, but that came after these results had been seen, so the gain is no test. It grew the metal in just 2 of 12 more that had been set aside as poorer tests. It grew a conducting nitride in 2 of 10 that did, and only from 450 °C. Of 28 that gave an oxide, another nitride or nothing, it wrongly grew the conductor in 11 (4 with that crowding), and nothing in 14. With O₂ or O₃ as the only co-reactant, all 12 processes of Co, Cu, Ni and W really gave oxides, but it gave the metal in 7. It was off by a mean 122 K (23% of the absolute temperature; +89 K with its sign) in 11 lowest reported temperatures of growth, most of all on the nitrides, against 79 K for guessing their median. In 11 temperatures of decomposition, many only bounds and none on Cu or Ni, it was off by 264 K (51%; +264 K), or 135 K (26%; +84 K) with graphite, against 66 K. Those figures count as 650 °C the 2 that didn't grow below that, and the 7 that didn't decompose (1 with graphite)."], "members": [{"member": "CoSi(100)", "note": "At 650 °C in RPBE the deposit's ratio of Si to Co is over an eighth off 1, so some or all of it is another silicide or the metal, though it counts as CoSi. Any metal from the precursor by itself grows at this compound face's rates, though it would soon cover the face, so such growth may be false. The precursor's carbon has no sink in the model's main runs, so any that stays shuts the face, and limits the growth by assumption. A lack of deposition by the precursor alone, or a window's upper end, is therefore no sign that it's stable. In the other limit, if its carbon can also become graphite with no barrier, which may be too easy, the precursor alone first goes on depositing at 125 °C in rev-vdW-DF2. Only bare C atoms and chains become graphite, so any other fragments can jam the face, and delay that by over 100 K.", "rev-vdW-DF2": 0.0, "r²SCAN+rVV10": 0.0, "optB88-vdW": 0.0, "RPBE": 0.0}, {"member": "CoSi₂(110)", "note": "With shared crowding, 25 K. Any metal from the precursor by itself grows at this compound face's rates, though it would soon cover the face, so such growth may be false. The precursor's carbon has no sink in the model's main runs, so any that stays shuts the face, and limits the growth by assumption. A lack of deposition by the precursor alone, or a window's upper end, is therefore no sign that it's stable. In the other limit, if its carbon can also become graphite with no barrier, which may be too easy, the precursor alone first goes on depositing at 225 °C in rev-vdW-DF2. Only bare C atoms and chains become graphite, so any other fragments can jam the face, and delay that by over 100 K. Growth counts as self-limited at 275 °C in rev-vdW-DF2, though it's unlimited at a lower temperature. Only thresholds tell the two apart, so it may still rise in step with the dose. In rev-vdW-DF2 at 275 to 400 °C a dose converts or removes nearly all of the main solid in the one layer within reach, so with a deeper reach it might go on.", "rev-vdW-DF2": 0.0, "r²SCAN+rVV10": 0.0, "optB88-vdW": 0.0, "RPBE": 0.0}, {"member": "CoSi₂(111)", "note": "Any metal from the precursor by itself grows at this compound face's rates, though it would soon cover the face, so such growth may be false. The precursor's carbon has no sink in the model's main runs, so any that stays shuts the face, and limits the growth by assumption. A lack of deposition by the precursor alone, or a window's upper end, is therefore no sign that it's stable. In the other limit, if its carbon can also become graphite with no barrier, which may be too easy, the precursor alone first goes on depositing at 275 °C in rev-vdW-DF2. Only bare C atoms and chains become graphite, so any other fragments can jam the face, and delay that by over 100 K. In rev-vdW-DF2 at 375 °C a dose converts or removes nearly all of the main solid in the one layer within reach, so with a deeper reach it might go on.", "rev-vdW-DF2": 0.0, "r²SCAN+rVV10": 0.0, "optB88-vdW": 0.0, "RPBE": 0.0}], "agreement": {"margin": 25.0, "all methods but RPBE": {"on_each_member's_sign": {"agree": 0, "disagree": 0, "too_close_to_tell": 3}, "on_each_pair's_order": {"agree": 0, "disagree": 0, "too_close_to_tell": 3}}, "all methods": {"on_each_member's_sign": {"agree": 0, "disagree": 0, "too_close_to_tell": 3}, "on_each_pair's_order": {"agree": 0, "disagree": 0, "too_close_to_tell": 3}}, "r²SCAN+rVV10 against rev-vdW-DF2": {"on_each_member's_sign": {"agree": 0, "disagree": 0, "too_close_to_tell": 3}, "on_each_pair's_order": {"agree": 0, "disagree": 0, "too_close_to_tell": 3}, "mean_difference": 0.0, "mean_absolute_difference_as_percent_of_the_mean_size": null, "mean_absolute_difference_in_changes_between_members_as_percent_of_their_mean_size": null}, "optB88-vdW against rev-vdW-DF2": {"on_each_member's_sign": {"agree": 0, "disagree": 0, "too_close_to_tell": 3}, "on_each_pair's_order": {"agree": 0, "disagree": 0, "too_close_to_tell": 3}, "mean_difference": 0.0, "mean_absolute_difference_as_percent_of_the_mean_size": null, "mean_absolute_difference_in_changes_between_members_as_percent_of_their_mean_size": null}, "RPBE against rev-vdW-DF2": {"on_each_member's_sign": {"agree": 0, "disagree": 0, "too_close_to_tell": 3}, "on_each_pair's_order": {"agree": 0, "disagree": 0, "too_close_to_tell": 3}, "mean_difference": 0.0, "mean_absolute_difference_as_percent_of_the_mean_size": null, "mean_absolute_difference_in_changes_between_members_as_percent_of_their_mean_size": null}}}]}